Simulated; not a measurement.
{"property": "cleavage with guests", "host": "Ir", "host_structure": "fcc", "plane": "(1 1 1)", "guest": "Pb on Ir sites", "coverage": "3.91 per nm², which is 1 in 4 of the plane's own cells", "series": ["The cleavage of fcc Ir on (1 1 1), with guests on Ir sites, 1 in 4 cells", "The cleavage of fcc Ir on (1 1 1), with Pb on Ir sites"], "definition": "The guests lie in an ordered sheet at the cut. The work of separation is the energy to part the crystal at a cut, per unit area, and so is the sum of the two new faces' energies. The rigid one moves the two sides apart with no atom relaxed, and the traction is its slope with the opening. The relaxed work's change for each guest is the guest's energy on the new face less that in the crystal, which is the segregation energy in Rice and Wang's theory of embrittlement. A negative one weakens the crystal. The number of guests is fixed, as in a fast fracture, and every cell is neutral. The relaxed work takes them from their lowest form in the crystal to their lowest on a face, and the rigid one parts the crystal as it has relaxed around them. The rigid values are those of one cut. The cut one layer further along, or one that leaves the guests on the other half, can be weaker. Other defects of the same atoms in the crystal, such as an interstitial guest beside a vacancy, weren't searched, and may be lower. The z axis is the plane's normal, so a slab's upper face is (1 1 1).", "method": "r²SCAN in VASP 6.6.1 (a patched build), on 28 sites that are 15.5 Å thick, in a cell of 5.44 × 5.44 Å at 60°, with about 12.5 Å of vacuum once they're apart. The learned potential PET-MAD ranked the plane's cuts, of which r²SCAN's lowest was taken, and searched the clean faces for a reconstruction in this cell. It then relaxed the guest from the faces' outermost Ir sites, and from each sort of Ir site in the crystal, in 22 relaxations. r²SCAN relaxed the lowest forms, and every value and structure here is DFT's. In the crystal the plane's lattice and the cell's lean were held, and its height relaxed on the coarser mesh, so the traction at no opening isn't quite zero. The guest was given no moment of its own in its relaxations. In the guest's relaxations, the host's own atoms were given moments only on a face whose clean form has some. Proposed forms in which a layer peels off, or a whole dense plane of a clean face slides onto other sites, were left out, since in a metastable crystal they begin another phase. The slab's middle, with 4 of its atoms, was held as in the crystal. The rest was relaxed on 25 k-points, and the energy is on 75 k-points, with Methfessel–Paxton smearing of 0.16 eV and, where its faces differ, a dipole correction. A relaxation had that only if the slab has a gap and its two vacuum levels differ by over 1 eV. The closed cell has the same points in the plane, and its cut was opened by lengthening its third vector, with fewer points along that as it opens, which can move the curve's tail by up to 3% of the work. All values are from plane waves to 600 eV and the PAW datasets Ir_sv_GW and Pb_d_GW. Stresses were corrected for the basis's Pulay stress. Moments, parallel on each face, were tried on any d elements among the atoms that lose bonds. A magnetic state is given if it's over 4 meV lower, so where moments are just setting in, a traction can be too high by a few per cent of the peak. PBEsol, RPBE and r²SCAN+rVV10 repeated the key energies, and the traction at r²SCAN's peak, as single points on its structures, strained to their own lattices, but for r²SCAN+rVV10, which is on r²SCAN's. The other functionals had the starting moments of r²SCAN's magnetic states, and tried no others. Bader's charges are from critic2. Neighbours are listed out to 3.32 Å, or to 1.22 times the nearest one's distance if that is more, and gaps are those on the k-mesh. There is no spin–orbit coupling, zero-point motion or temperature.", "known_errors": "On the cases calculated so far, the main method missed its check against published measurements, most of them taken from abstracts or at second hand: against solutes' measured enthalpies of segregation to elements' surfaces, the sign was right in 63 of 69. The size was off by 85% (0.33 eV) at the median of 30, and typically 1.7 times the measured one, and the order was right in 87% of the pairs whose measurements differ by over 30%. In a few tests, a finer k-mesh, a thicker slab or single points in a second code, our DFT code, moved a guest's change in the relaxed work by about 0.01 eV, or under 1% of its cell's work. A harder search of 9 random cases moved none by over 0.01 eV. Those forms are included, but a face, or a guest on a site, may have a lower one too. The changes in the rigid work and the traction depend far more on the guest's form, and on how it lies to the cut: with N in AlN, two equally low forms give the first as 0.0 and −1.0 eV. ", "change_in_the_relaxed_work_eV_per_guest": {"r2SCAN": -3.3, "PBEsol": -3.24, "RPBE": -3.19, "r2SCAN+rVV10": -3.3}, "agreement_on_that_change": "The methods agree on the sign. They span 0.11 eV, or 3% of their mean size.", "change_in_the_relaxed_work_percent": {"r2SCAN": -41.0, "PBEsol": -38.4, "RPBE": -47.1, "r2SCAN+rVV10": -35.1}, "change_in_the_rigid_work_eV_per_guest": {"r2SCAN": -1.8, "PBEsol": -1.82, "RPBE": -1.69, "r2SCAN+rVV10": -1.85}, "change_in_the_peak_traction_percent": {"r2SCAN": -23.9, "PBEsol": -23.0, "RPBE": -25.2, "r2SCAN+rVV10": -22.6}, "agreement_on_the_traction's_change": "The methods agree on the sign. They span 2.6 percentage points, or 11% of their mean size.", "relaxed_work_of_separation_J_per_m2": {"with_guests": {"r2SCAN": 2.97, "PBEsol": 3.28, "RPBE": 2.19, "r2SCAN+rVV10": 3.83}, "clean": {"r2SCAN": 5.04, "PBEsol": 5.33, "RPBE": 4.15, "r2SCAN+rVV10": 5.9}}, "peak_traction_GPa": {"with_guests": {"r2SCAN": 32.3, "PBEsol": 34.5, "RPBE": 27.9, "r2SCAN+rVV10": 34.9}, "clean": {"r2SCAN": 42.5, "PBEsol": 44.7, "RPBE": 37.3, "r2SCAN+rVV10": 45.1}}, "cut": {"bonds_broken_in_the_cell": "12 Ir–Ir of 2.72 Å", "outermost_atoms": "4 Ir on both faces", "gap_between_its_atomic_planes_ang": 2.22}, "perfect_crystal_r2SCAN": {"space_group": "Fm-3m (225)", "conventional_cell_to_which_the_indices_refer": {"a_ang": 3.843}, "atoms": [{"element": "Ir", "neighbours_ang": "12 Ir at 2.718", "bader_charge_e": 0.0}]}, "guest_in_the_crystal_r2SCAN": {"distance_from_the_cut's_middle_ang": 1.16, "neighbours_ang": "6 Ir at 2.718, 6 Ir at 2.818", "bader_charge_e": 0.91, "expansion_along_the_normal_ang": 0.17, "starts_on_the_coarser_mesh": [{"start": "one of the search's", "ended": "as the one given"}], "structure": {"cell_ang": [[5.435, 0.0, 0.0], [2.718, 4.707, 0.0], [-2.718, -1.569, 15.702]], "atoms_ang": ["Ir 1.359 0.785 1.124", "Ir 2.716 1.568 3.385", "Ir 4.077 2.354 5.612", "Ir 5.435 3.138 7.844", "Ir 6.794 3.923 10.032", "Ir 8.128 4.692 12.259", "Ir 2.692 3.153 1.200", "Ir 4.077 3.925 3.385", "Ir 5.435 4.707 5.614", "Ir 6.794 5.492 7.844", "Ir 8.151 6.278 10.073", "Ir 9.512 7.090 12.259", "Ir 10.871 7.845 14.580", "Ir 4.077 0.755 1.200", "Ir 5.438 1.568 3.385", "Ir 6.794 2.353 5.614", "Ir 8.154 3.138 7.844", "Ir 9.512 3.920 10.073", "Ir 10.897 4.692 12.259", "Ir 12.230 5.492 14.580", "Ir 5.461 3.153 1.200", "Ir 6.794 3.923 3.427", "Ir 8.154 4.707 5.614", "Ir 9.512 5.492 7.847", "Ir 10.873 6.278 10.073", "Ir 12.230 7.061 12.334", "Ir 13.589 7.845 14.580", "Pb 9.512 5.492 14.580"]}}, "guest_on_a_face_r2SCAN": {"face": "upper", "height_over_the_host's_outermost_atom_ang": 1.06, "neighbours_ang": "6 Ir at 2.917", "bader_charge_e": 0.63, "work_function_eV": {"upper_face": 4.22, "lower_face": 5.53}, "starts_on_the_coarser_mesh": [{"start": "one of the search's", "ended": "as the one given"}], "structure": {"cell_ang": [[5.435, 0.0, 0.0], [2.718, 4.707, 0.0], [0.0, 0.0, 25.8]], "atoms_ang": ["Ir 1.359 0.784 6.296", "Ir 2.718 1.569 8.462", "Ir 4.077 2.353 10.674", "Ir 5.436 3.138 12.907", "Ir 6.795 3.922 15.105", "Ir 8.163 4.712 17.341", "Ir 2.719 3.137 6.299", "Ir 4.077 3.922 8.462", "Ir 5.434 4.708 10.673", "Ir 6.795 5.491 12.907", "Ir 8.154 6.276 15.131", "Ir 9.513 7.050 17.341", "Ir 10.870 7.846 19.487", "Ir 4.077 0.785 6.299", "Ir 5.436 1.569 8.462", "Ir 6.795 2.351 10.673", "Ir 8.154 3.138 12.907", "Ir 9.513 3.922 15.131", "Ir 10.862 4.712 17.341", "Ir 12.230 5.490 19.487", "Ir 5.435 3.137 6.299", "Ir 6.795 3.922 8.467", "Ir 8.156 4.708 10.673", "Ir 9.513 5.491 12.907", "Ir 10.872 6.276 15.131", "Ir 12.230 7.060 17.382", "Ir 13.591 7.846 19.487", "Pb 9.513 5.491 20.545"]}}, "clean_slab_r2SCAN": {"work_function_eV": 5.52, "largest_move_from_the_crystal's_sites_ang": 0.06}, "rigid_opening_with_guests_r2SCAN": {"columns": ["opening_ang", "energy_J_per_m2", "traction_GPa"], "rows": ["0 | 0.0 | 0.25", "0.25 | 0.434 | 28.4", "0.45 | 1.06 | 32.3", "0.65 | 1.685 | 29.4", "0.9 | 2.343 | 23.1", "1.4 | 3.196 | 11.9", "2.2 | 3.752 | 3.53", "apart | 3.989 | –"]}, "rigid_opening_clean_r2SCAN": {"columns": ["opening_ang", "energy_J_per_m2", "traction_GPa"], "rows": ["0 | 0.0 | 0.13", "0.25 | 0.559 | 36.9", "0.45 | 1.374 | 42.5", "0.65 | 2.193 | 38.8", "0.9 | 3.059 | 30.3", "1.4 | 4.162 | 15.0", "2.2 | 4.844 | 4.21", "apart | 5.117 | –"]}, "run_times": ["r²SCAN relaxation of the crystal, in VASP (1 atoms): 229 s on 16 vCPUs (AMD EPYC).", "a search of cuts and their faces on the learned potential PET-MAD (7 atoms): 72 s on 16 vCPUs (Intel Xeon).", "r²SCAN relaxation of a slab, in VASP (7 atoms): 129 s on 16 vCPUs (AMD EPYC).", "r²SCAN trial of moments, in VASP (7 atoms): 237 s on 16 vCPUs (Intel Xeon).", "r²SCAN relaxation of a slab, from a shake, in VASP (7 atoms): 463 s on 16 vCPUs (Intel Xeon).", "a search of faces in a wider cell on the learned potential PET-MAD (28 atoms): 228 s on 16 vCPUs (AMD EPYC).", "r²SCAN relaxation of a slab, in VASP, 2 runs (28 atoms): 318 to 796 s each on 32 vCPUs (AMD EPYC).", "r²SCAN trial of moments, in VASP (28 atoms): 802 s on 32 vCPUs (AMD EPYC).", "r²SCAN relaxation of a slab, from a shake, in VASP (28 atoms): 2,228 s on 32 vCPUs (AMD EPYC).", "a search of a guest's sites on the learned potential PET-MAD (28 atoms): 167 s on 16 vCPUs (Intel Xeon).", "r²SCAN single point of the closed cell, in VASP, 3 runs (28 atoms): 291 to 597 s each on 32 vCPUs (AMD EPYC).", "r²SCAN single point of a slab, in VASP, 4 runs (28 atoms): 867 to 3,750 s each on 32 vCPUs (AMD EPYC, Intel Xeon).", "r²SCAN single point of a partly opened cut, in VASP, 12 runs (28 atoms): 610 to 1,535 s each on 32 vCPUs (AMD EPYC, Intel Xeon).", "PBEsol relaxation of the crystal, in VASP (1 atoms): 30 s on 16 vCPUs (AMD EPYC).", "PBEsol single point of the closed cell, in VASP, 2 runs (28 atoms): 295 to 316 s each on 32 vCPUs (AMD EPYC).", "PBEsol single point of a slab, in VASP, 4 runs (28 atoms): 320 to 1,238 s each on 32 vCPUs (AMD EPYC, Intel Xeon).", "PBEsol single point of a partly opened cut, in VASP, 2 runs (28 atoms): 283 to 573 s each on 32 vCPUs (AMD EPYC, Intel Xeon).", "RPBE relaxation of the crystal, in VASP (1 atoms): 33 s on 16 vCPUs (AMD EPYC).", "RPBE single point of the closed cell, in VASP, 2 runs (28 atoms): 279 to 481 s each on 32 vCPUs (AMD EPYC).", "RPBE single point of a slab, in VASP, 4 runs (28 atoms): 313 to 1,317 s each on 32 vCPUs (AMD EPYC, Intel Xeon).", "RPBE single point of a partly opened cut, in VASP, 2 runs (28 atoms): 412 to 469 s each on 32 vCPUs (AMD EPYC).", "r²SCAN+rVV10 single point of the closed cell, in VASP, 2 runs (28 atoms): 389 to 659 s each on 32 vCPUs (Intel Xeon).", "r²SCAN+rVV10 single point of a slab, in VASP, 4 runs (28 atoms): 851 to 2,221 s each on 32 vCPUs (AMD EPYC, Intel Xeon).", "r²SCAN+rVV10 single point of a partly opened cut, in VASP, 2 runs (28 atoms): 607 to 936 s each on 32 vCPUs (AMD EPYC, Intel Xeon).", "r²SCAN relaxation of the crystal with its guest, in VASP (28 atoms): 1,052 s on 32 vCPUs (Intel Xeon)."]}